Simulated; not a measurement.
{"property": "segregation of a dopant, solute or vacancy to a planar fault", "host": "GaAs", "host_structure": "zinc-blende", "fault": "extrinsic stacking fault on (1 1 1)", "guest": "Bi on a site of As, neutral", "series": ["Guests on sites of As at the extrinsic stacking fault on (1 1 1) in zinc-blende GaAs"], "definition": "A segregation energy is that of the cell with the guest at a site, less that with it at the reference, 11.1 Å from the fault's middle. A negative one means that the fault binds the guest. The record is for this charge alone, which needn't be the stable one.", "method": "r²SCAN in VASP 6.6.1, with plane waves and PAW, in a fixed periodic cell of 168 sites, in which the faults lie 23 Å apart and the guest 13.9 Å from its images. The learned potential PET-MAD, which knows no charge, relaxed 24 starts, with the guest or its neighbours pushed off each site. r²SCAN relaxed every atom, from each ideal site, shaken and without symmetry. It took the PAW files As, Ga and Bi_d, and our own optimiser moved the atoms. Any Bader charges are critic2's, on VASP's grid, and any moments are within the PAW spheres. The plane waves had a cutoff of 350 eV, with Gaussian smearing of 0.01 eV, and energies are taken to zero width. The k-mesh was 2×2×1, shifted off Γ. Each final structure was run with and without spin, unless it had closed shells and a gap of over 0.4 eV, and the lower state kept. HSE06 and PBEsol repeated the main sites as single points on r²SCAN's structures, at 350 and 350 eV. The structures were scaled by 1.002 for PBEsol, which brings the pure host to that functional's own volume. HSE06 began from r²SCAN's spin, at the one k-point (¼, ¼, ¼) and with a coarser grid for the orbitals, and its energies add r²SCAN's change from those to its own mesh and grid. There is no spin–orbit coupling, and no vibration or temperature. Neighbours are listed out to 3.00 Å, or to 1.22 times the nearest one's distance if that is more. The clean fault's and the perfect crystal's values are from smaller cells, with their own meshes and cutoffs.", "known_errors": "No segregation energy has been checked against a measurement. Wider or longer cells moved ten guests' energies by 0.003 eV (3%) on average, and at most by 0.019. A search with about three times the starts, and harder shakes, changed one of 32 cases drawn at random by over 0.01 eV: an interstitial H, by 0.08. None of those guests had a lone pair. Any checks and tests that are quoted were made in another program, our DFT code, on like cells. On 33 cases in semiconductors, the two programs' segregation energies differed on average by 0.005 eV (2%) in r²SCAN and 0.004 (2%) in HSE06, and at most by 0.04 of 1.5 eV.", "segregation_energy_on_the_site_nearest_the_fault's_middle_eV": {"r2SCAN": -0.004, "HSE06": -0.004, "PBEsol": -0.005}, "lowest_site_near_the_fault": {"height_ang": -2.05, "segregation_energy_eV": {"r2SCAN": -0.03, "HSE06": -0.026, "PBEsol": -0.025}}, "sites": [{"height_ang": 1.23, "segregation_energy_eV": {"r2SCAN": -0.004, "HSE06": -0.004, "PBEsol": -0.005}, "r2SCAN": {"without_the_guest": {"stacking": "cubic", "neighbours_ang": "4 Ga at 2.457"}, "neighbours_ang": "2 Ga at 2.637, 2 Ga at 2.640", "move_off_the_site_ang": 0.01, "bader_charge_e": -0.3, "gap_on_a_mesh_that_misses_the_band_edges_eV": 1.67}}, {"height_ang": -2.05, "segregation_energy_eV": {"r2SCAN": -0.03, "HSE06": -0.026, "PBEsol": -0.025}, "r2SCAN": {"without_the_guest": {"stacking": "hexagonal", "neighbours_ang": "3 Ga at 2.457, 1 Ga at 2.469"}, "neighbours_ang": "3 Ga at 2.639, 1 Ga at 2.652", "move_off_the_site_ang": 0.01, "bader_charge_e": -0.3, "gap_on_a_mesh_that_misses_the_band_edges_eV": 1.68}}, {"height_ang": 4.52, "segregation_energy_eV": {"r2SCAN": -0.029}, "r2SCAN": {"without_the_guest": {"stacking": "hexagonal", "neighbours_ang": "3 Ga at 2.457, 1 Ga at 2.470"}, "neighbours_ang": "3 Ga at 2.639, 1 Ga at 2.652", "move_off_the_site_ang": 0.0, "bader_charge_e": -0.3, "gap_on_a_mesh_that_misses_the_band_edges_eV": 1.69}}, {"height_ang": -5.34, "segregation_energy_eV": {"r2SCAN": -0.008}, "r2SCAN": {"without_the_guest": {"stacking": "cubic", "neighbours_ang": "4 Ga at 2.458"}, "neighbours_ang": "4 Ga at 2.640", "move_off_the_site_ang": 0.01, "bader_charge_e": -0.3, "gap_on_a_mesh_that_misses_the_band_edges_eV": 1.68}}, {"height_ang": -8.62, "segregation_energy_eV": {"r2SCAN": 0.0}, "r2SCAN": {"without_the_guest": {"stacking": "cubic", "neighbours_ang": "4 Ga at 2.456"}, "neighbours_ang": "4 Ga at 2.638", "move_off_the_site_ang": 0.0, "bader_charge_e": -0.3, "gap_on_a_mesh_that_misses_the_band_edges_eV": 1.71}}, {"height_ang": 11.07, "role": "the reference", "stands_at_eV": 0.0, "r2SCAN": {"without_the_guest": {"stacking": "cubic", "neighbours_ang": "4 Ga at 2.456"}, "neighbours_ang": "4 Ga at 2.638", "move_off_the_site_ang": 0.0, "bader_charge_e": -0.3, "gap_on_a_mesh_that_misses_the_band_edges_eV": 1.73}}], "change_in_the_fault's_energy_for_each_percent_of_those_sites_mJ_per_m2": {"about": "It's an estimate for dilute guests spread at random, with no segregation. One part sums the energies on the 4 atomic planes of As nearest the fault, and is uncertain by about 0.2, from the reference alone. The other is from the fault's own stress, as each per cent changes the lattice by +0.112%, taken as alike along all axes.", "r2SCAN": -0.1, "its_parts": {"from_the_sites": -0.8}}, "relaxation_volume_at_the_reference_from_the_cell's_pressure_r2SCAN_ang3": 15.3, "clean_fault_r2SCAN": {"energy_mJ_per_m2": 49.5, "expansion_along_the_normal_ang": 0.04, "volume_for_each_site_ang3": 22.85}, "perfect_crystal_r2SCAN": {"space_group": "F-43m (216)", "unstrained_cell_to_which_the_indices_refer": {"a_ang": 5.672, "b_ang": 5.672, "c_ang": 5.672, "alpha": 90.0, "beta": 90.0, "gamma": 90.0}, "bulk_modulus_at_fixed_shape_and_sites_GPa": 74, "unstrained_gap_on_its_own_denser_mesh_eV": 0.98}, "structures_r2SCAN": {"about": "The atoms are those nearest the guest, in Å from it, with z along the fault's normal.", "cell_ang": [[12.032, -6.947, 0.0], [0.0, 13.893, 0.0], [0.0, 0.0, 22.962]], "at_a_height_of_1.23_ang": ["Bi 0.000 0.000 0.000", "Ga -0.002 -0.001 -2.635", "Ga 2.152 1.242 0.891", "Ga -2.152 1.242 0.893", "Ga -0.001 -2.484 0.893", "As -0.001 2.347 -3.312", "As 2.031 -1.173 -3.312", "As 2.028 -3.516 0.010", "As -2.034 -1.173 -3.313", "As 2.031 3.515 0.010", "As 4.060 0.001 0.009", "As -2.029 -3.517 0.010", "As -4.060 0.002 0.010", "As -2.031 3.515 0.010", "As 0.000 -2.347 3.344", "As 2.034 1.174 3.343", "As -2.033 1.175 3.345", "Ga 0.001 0.001 4.098"], "at_the_reference": ["Bi 0.000 0.000 0.000", "Ga -2.152 -1.242 0.883", "Ga 0.001 2.485 0.882", "Ga 2.153 -1.242 0.882", "Ga 0.001 0.000 -2.640", "As -2.031 -3.515 0.002", "As 2.031 -3.514 0.002", "As -2.028 3.516 0.002", "As 2.028 3.517 0.001", "As 4.060 -0.003 0.002", "As -4.060 -0.003 0.002", "As 2.031 1.172 -3.320", "As 0.000 -2.345 -3.320", "As -2.031 1.172 -3.320", "As 0.000 2.347 3.321", "As 2.032 -1.174 3.321", "As -2.033 -1.173 3.322"]}, "run_times": ["r²SCAN relaxation of the perfect crystal, in VASP (2 atoms): 119 s on 16 vCPUs (AMD EPYC).", "r²SCAN relaxation of a fault, with single points of it and of the perfect crystal, in VASP (14 atoms): 444 s on 32 vCPUs (AMD EPYC).", "a search of a guest's sites and forms on the learned potential PET-MAD (168 atoms): 87 s on 16 vCPUs (AMD EPYC).", "r²SCAN runs of the wide cell without a guest, in VASP, 2 runs (168 atoms): 409 to 2,397 s each on 32 vCPUs (AMD EPYC).", "r²SCAN relaxation and single point of a guest at one site, in VASP, 6 runs (168 atoms): 1,396 to 1,611 s each on 32 vCPUs (AMD EPYC).", "HSE06 single points on r²SCAN's structures, in VASP, 3 runs (168 atoms): 1,529 to 1,738 s each on 32 vCPUs (AMD EPYC, Intel Xeon).", "PBEsol search for the perfect crystal's volume, in VASP (2 atoms): 22 s on 16 vCPUs (Intel Xeon).", "PBEsol single points on r²SCAN's structures, in VASP, 3 runs (168 atoms): 193 to 222 s each on 32 vCPUs (AMD EPYC)."]}